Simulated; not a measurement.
{"formula": "KHgF4", "space_group": "I4/mcm", "property": "magnetic ground state among collinear orders", "method": {"name": "r²SCAN", "program": "dft", "known_error": "On insulators without a U in our tests, it told rightly whether a magnet has a net moment or is an antiferromagnet in 124 of 135, missed measured ordered moments by 0.4 μB on average, and gave an order to 9 of 22 that really have none. Its competing phases and elements may have used any of our builds. Put on one zero, their energies agreed within 0.13 meV per atom in nine of ten, but about one magnetic run in fifty ended in another state."}, "notes": ["The moments are spins alone, and a site's is that within a sphere whose radius is about 0.4 of its atom's shortest bond.", "The values with spin–orbit coupling rest on a further run, with no atom moved and the spins started along c. All the others leave it out."], "caution": "Some of these results are doubtful; see the notes after them.", "values": {"magnetic_order": "antiferromagnetic", "kind_of_order_is_decided_in_this_method": true, "net_moment_μB_per_formula_unit": 0.0, "site_moments_μB": {"Hg": [0.34, -0.34], "F": [0.17, -0.17]}, "with_spin_orbit": {"sizes_of_spin_moments_μB": {"Hg": 0.33, "F": 0.16}}, "without_it_on_the_same_k_points": {"sizes_of_spin_moments_μB": {"Hg": 0.34, "F": 0.17}}, "list_of_orders": [{"order": "the ground state's order (spins opposed in none of the Hg–Hg pairs at 4.09 Å and all at 6.03 Å)", "energy_meV_per_magnetic_atom": -0.7}, {"order": "parallel spins", "energy_meV_per_magnetic_atom": 0}, {"order": "spins opposed in half of the Hg–Hg pairs at 4.09 Å and half at 6.03 Å", "energy_meV_per_magnetic_atom": 0.1}, {"order": "spins opposed in half of the Hg–Hg pairs at 4.09 Å and all at 6.03 Å", "energy_meV_per_magnetic_atom": 0.1}, {"order": "spins opposed in all of the Hg–Hg pairs at 4.09 Å and none at 6.03 Å", "energy_meV_per_magnetic_atom": 0.3}]}, "structure": {"cell": {"a": 5.777, "c": 12.06}, "sites": [["K", "4a", 0, 0, 0.25], ["Hg", "4d", 0, 0.5, 0], ["F", "16l", 0.1871, 0.6871, 0.1135]], "relaxed_in": "r²SCAN", "starting_structure": "a guess, made by putting other elements into another crystal's structure, and relaxing or resizing it with learned potentials"}, "ground_state": {"method": "r²SCAN", "program": "dft", "energy_above_hull_meV_per_atom": 0}, "notes_on_the_results": {"notes": ["By their coarse meshes of k-points, the list's energies can be several meV off.", "Spins are parallel out to 5.78 Å, and opposed in all of the Hg–Hg pairs at 6.03 Å and in all at 7.28 Å. The spins form alternating (001) layers, 6.0 Å apart.", "This is the lowest state found from eight collinear starts. The list's distances and energies, per Hg, are from rougher runs with fewer k-points, on the structure relaxed from parallel spins. With the full k-points, and relaxed only where that promised a gain, this state lies 0.7 meV per Hg below parallel spins. Relaxing this order promised next to no gain, so its structure is the one to which the parallel start relaxed. The list leaves out further states, from +0.1 up.", "At its size, the gap in r²SCAN is typically 20 to 40% too narrow, by our tests, and can be under half the real one."]}}